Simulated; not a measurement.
{"series": "N at the grain boundaries of Cu (fcc)", "what_changes": "the boundary", "about": "These values are gathered from the members' own records, and the series may have further members that aren't given here. A pair of members is compared in the methods that have both. The methods disagree on it if two put it in opposite orders, each by more than any stated margin, and it's otherwise too close to tell if one is within that margin. Signs are counted likewise. A percentage is null where the mean size is within the margin. Agreement between methods doesn't show that they're right.", "quantities": [{"quantity": "segregation energy, in eV: the guest's lowest form at the boundary less its lowest in the bulk, so negative where it's bound", "methods_and_checks": ["r²SCAN relaxations, from a learned potential's search, with the other methods as single points on those structures, scaled to their own lattices. They're at 0 K, with one guest in a small periodic cell. In our tests on 14 cases in metals, twice the area moved the lowest segregation energy by 0.04 eV on average (6% of the mean size, and at most 0.20 eV), and the change in the work of separation by 0.05 eV on average (5% of the mean size, and at most 0.39 eV). Harder searches on other potentials found a form over 0.05 eV lower, in the bulk or at the boundary, in none of 40 random cases, and on the faces in 1 of 40. This sort missed its lab check, of segregation energies in metals. Differences between guests' enthalpies in one metal were off by 0.43 eV, or 139% of their measured size. The median of three of our higher-energy boundaries stood for a polycrystal. Ours is the lowest site's energy at 0 K, while a measurement is made hot, and averages over many sites."], "members": [{"member": "Σ3 (111)[1-10] symmetric tilt boundary", "r²SCAN": -0.09, "PBEsol": -0.09, "RPBE": -0.08}, {"member": "Σ11 (113)[1-10] symmetric tilt boundary", "r²SCAN": -0.61, "PBEsol": -0.63, "RPBE": -0.44}, {"member": "Σ7 (111) twist boundary", "r²SCAN": -0.66, "PBEsol": -0.67, "RPBE": -0.54}, {"member": "Σ3 (112)[1-10] symmetric tilt boundary", "r²SCAN": -0.39, "PBEsol": -0.37, "RPBE": -0.3}, {"member": "Σ9 (114)[1-10] symmetric tilt boundary", "r²SCAN": -0.54, "PBEsol": -0.54, "RPBE": -0.42}, {"member": "Σ9 (111)/(-1-15)[1-10] asymmetric tilt boundary", "r²SCAN": -0.51, "PBEsol": -0.5, "RPBE": -0.39}, {"member": "Σ27 (115)[1-10] symmetric tilt boundary", "r²SCAN": -0.63, "PBEsol": -0.62, "RPBE": -0.49}, {"member": "Σ11 (332)[1-10] symmetric tilt boundary", "r²SCAN": -0.72, "PBEsol": -0.75, "RPBE": -0.5}, {"member": "Σ5 (001) twist boundary", "r²SCAN": -0.64, "PBEsol": -0.65, "RPBE": -0.47}, {"member": "Σ13 (320)[001] symmetric tilt boundary", "r²SCAN": -0.78, "PBEsol": -0.79, "RPBE": -0.6}, {"member": "Σ9 (221)[1-10] symmetric tilt boundary", "r²SCAN": -0.58, "PBEsol": -0.61, "RPBE": -0.39}, {"member": "Σ19 (331)[1-10] symmetric tilt boundary", "r²SCAN": -0.7, "PBEsol": -0.74, "RPBE": -0.48}, {"member": "Σ13 (431)[-111] symmetric tilt boundary", "r²SCAN": -0.76, "PBEsol": -0.77, "RPBE": -0.55}, {"member": "Σ13 (510)[001] symmetric tilt boundary", "r²SCAN": -1.08, "PBEsol": -1.03, "RPBE": -0.84}, {"member": "Σ7 (321)[-111] symmetric tilt boundary", "r²SCAN": -0.58, "PBEsol": -0.54, "RPBE": -0.46}, {"member": "Σ5 (310)[001] symmetric tilt boundary", "r²SCAN": -0.92, "PBEsol": -0.88, "RPBE": -0.7}, {"member": "Σ17 (410)[001] symmetric tilt boundary", "r²SCAN": -1.07, "PBEsol": -1.02, "RPBE": -0.84}, {"member": "Σ5 (210)[001] symmetric tilt boundary", "r²SCAN": -0.78, "PBEsol": -0.75, "RPBE": -0.61}], "agreement": {"margin": 0.05, "all methods": {"on_each_member's_sign": {"agree": 18, "disagree": 0}, "on_each_pair's_order": {"agree": 111, "disagree": 2, "too_close_to_tell": 40}}, "PBEsol against r²SCAN": {"on_each_member's_sign": {"agree": 18, "disagree": 0}, "on_each_pair's_order": {"agree": 125, "disagree": 0, "too_close_to_tell": 28}, "mean_difference": 0.005, "mean_absolute_difference_as_percent_of_the_mean_size": 3.4, "mean_absolute_difference_in_changes_between_members_as_percent_of_their_mean_size": 13.0}, "RPBE against r²SCAN": {"on_each_member's_sign": {"agree": 18, "disagree": 0}, "on_each_pair's_order": {"agree": 118, "disagree": 0, "too_close_to_tell": 35}, "mean_difference": 0.163, "mean_absolute_difference_as_percent_of_the_mean_size": 24.4, "mean_absolute_difference_in_changes_between_members_as_percent_of_their_mean_size": 26.3}}}, {"quantity": "change in the ideal work of separation, in eV for each guest, when the boundary is parted into two free faces, with the guest in its lowest form on or just under either face", "methods_and_checks": ["r²SCAN relaxations, from a learned potential's search, with the other methods as single points on those structures, scaled to their own lattices. They're at 0 K, with one guest in a small periodic cell. In our tests on 14 cases in metals, twice the area moved the lowest segregation energy by 0.04 eV on average (6% of the mean size, and at most 0.20 eV), and the change in the work of separation by 0.05 eV on average (5% of the mean size, and at most 0.39 eV). Harder searches on other potentials found a form over 0.05 eV lower, in the bulk or at the boundary, in none of 40 random cases, and on the faces in 1 of 40. This sort passed its lab check, of the sign of a guest's effect on cohesion in metals. Most of those measurements are loose, and the size of the change is unchecked."], "members": [{"member": "Σ3 (111)[1-10] symmetric tilt boundary", "r²SCAN": -0.59, "PBEsol": -0.64, "RPBE": -0.63}, {"member": "Σ11 (113)[1-10] symmetric tilt boundary", "r²SCAN": -0.58, "PBEsol": -0.59, "RPBE": -0.59}, {"member": "Σ7 (111) twist boundary", "r²SCAN": -0.02, "PBEsol": -0.06, "RPBE": -0.16}, {"member": "Σ3 (112)[1-10] symmetric tilt boundary", "r²SCAN": -0.81, "PBEsol": -0.86, "RPBE": -0.75}, {"member": "Σ9 (114)[1-10] symmetric tilt boundary", "note": "Relaxed again without the guest, the host of the lowest form on the faces ends in another form, 0.17 eV below the clean parted cell in r²SCAN. The guest's energies there count from that host. If it takes that form only once the guest has gone, they're too high by as much.", "r²SCAN": -1.05, "PBEsol": -1.09, "RPBE": -0.97}, {"member": "Σ9 (111)/(-1-15)[1-10] asymmetric tilt boundary", "r²SCAN": -1.08, "PBEsol": -1.12, "RPBE": -0.98}, {"member": "Σ27 (115)[1-10] symmetric tilt boundary", "r²SCAN": -0.97, "PBEsol": -1.01, "RPBE": -0.89}, {"member": "Σ11 (332)[1-10] symmetric tilt boundary", "r²SCAN": -0.33, "PBEsol": -0.32, "RPBE": -0.36}, {"member": "Σ5 (001) twist boundary", "r²SCAN": -0.99, "PBEsol": -1.0, "RPBE": -0.94}, {"member": "Σ13 (320)[001] symmetric tilt boundary", "r²SCAN": -0.43, "PBEsol": -0.47, "RPBE": -0.5}, {"member": "Σ9 (221)[1-10] symmetric tilt boundary", "r²SCAN": -0.37, "PBEsol": -0.36, "RPBE": -0.39}, {"member": "Σ19 (331)[1-10] symmetric tilt boundary", "r²SCAN": -0.39, "PBEsol": -0.38, "RPBE": -0.44}, {"member": "Σ13 (431)[-111] symmetric tilt boundary", "r²SCAN": -0.26, "PBEsol": -0.29, "RPBE": -0.32}, {"member": "Σ13 (510)[001] symmetric tilt boundary", "r²SCAN": -0.54, "PBEsol": -0.61, "RPBE": -0.57}, {"member": "Σ7 (321)[-111] symmetric tilt boundary", "r²SCAN": -0.5, "PBEsol": -0.57, "RPBE": -0.47}, {"member": "Σ5 (310)[001] symmetric tilt boundary", "r²SCAN": -0.51, "PBEsol": -0.58, "RPBE": -0.54}, {"member": "Σ17 (410)[001] symmetric tilt boundary", "r²SCAN": -0.45, "PBEsol": -0.51, "RPBE": -0.49}, {"member": "Σ5 (210)[001] symmetric tilt boundary", "r²SCAN": -0.43, "PBEsol": -0.49, "RPBE": -0.44}], "agreement": {"margin": 0.05, "all methods": {"on_each_member's_sign": {"agree": 17, "disagree": 0, "too_close_to_tell": 1}, "on_each_pair's_order": {"agree": 125, "disagree": 0, "too_close_to_tell": 28}}, "PBEsol against r²SCAN": {"on_each_member's_sign": {"agree": 17, "disagree": 0, "too_close_to_tell": 1}, "on_each_pair's_order": {"agree": 134, "disagree": 0, "too_close_to_tell": 19}, "mean_difference": -0.0361, "mean_absolute_difference_as_percent_of_the_mean_size": 6.9, "mean_absolute_difference_in_changes_between_members_as_percent_of_their_mean_size": 9.4}, "RPBE against r²SCAN": {"on_each_member's_sign": {"agree": 17, "disagree": 0, "too_close_to_tell": 1}, "on_each_pair's_order": {"agree": 126, "disagree": 0, "too_close_to_tell": 27}, "mean_difference": -0.00722, "mean_absolute_difference_as_percent_of_the_mean_size": 9.0, "mean_absolute_difference_in_changes_between_members_as_percent_of_their_mean_size": 21.2}}}]}